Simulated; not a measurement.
{"formula": "CaPt4Sn2", "space_group": "P4_2/mnm", "property": "plasma frequency and Fermi velocity", "method": {"name": "r²SCAN", "program": "The DFT code and BoltzTraP2 26.3.1", "known_error": "In our tests on 28 metals, its plasma frequencies missed the measured ones by 13% in the median and were mostly too high, most of all in the magnets Fe and FeSn, at 1.7 and 2.6 times the measured."}, "notes": ["BoltzTraP2 interpolated the bands from 518 irreducible k-points. The sums over the Fermi surface are at 300 K, without spin–orbit coupling. The plasma frequency is Drude's, unscreened. All electrons are taken to have one mean free path λ, which isn't calculated. Correlations that make electrons heavier are left out."], "structure": {"cell": {"a": 8.023, "c": 4.23}, "sites": [["Ca", "2a", 0, 0, 0], ["Pt", "8i", 0.1597, 0.5849, 0], ["Sn", "4f", 0.2779, 0.2779, 0]], "relaxed_in": "r²SCAN", "starting_structure": "a guess, made by putting other elements into a known structure and scaling its cell"}, "values": {"plasma_frequency_eV": 3.8, "rms_fermi_velocity_1e5_m_per_s": 5.26, "resistivity_times_mean_free_path_1e-16_ohm_m2": 19.5, "lowest_plasma_frequency_eV": 2.94, "highest_plasma_frequency_eV": 5.1, "resistivity_times_mean_free_path_along_best_axis_1e-16_ohm_m2": 11.5, "resistivity_times_mean_free_path_along_worst_axis_1e-16_ohm_m2": 30.1}, "ground_state": {"method": "r²SCAN", "program": "dft", "energy_above_hull_meV_per_atom": 165, "magnetic_order": "none"}, "notes_on_the_results": {"notes": ["The plasma frequency is 2.94 eV in the ab plane and 5.10 along c, with a root mean square of 3.80. On their own k-mesh, these sums have 0.39 states per eV and atom at the Fermi level.", "The resistivity times λ is 30.1 × 10⁻¹⁶ Ω m² in the ab plane and 11.5 along c, with a harmonic mean of 19.5.", "The remaining notes are on the crystal's structure and ground state.", "Another structure of this formula, one built by analogy with a form of CaNi₄Sn₂, in space group I4/mcm, lies 54 meV per atom below the crystal."]}, "run_times": {"this_property": ["r²SCAN single point with band energies, 7 runs (14 atoms, 160 k-points): from 14 s (bands at 40 k-points) to 49 s (bands at 320 k-points) on 16 vCPUs, summing to 3.4 min.", "BoltzTraP2, band interpolation and Boltzmann transport, 4 runs (14 atoms): from 3 s (7 bands, 40 irreducible k-points) to 15 s (8 bands, 200 irreducible k-points) on 4 vCPUs (AMD EPYC), summing to 26 s.", "Together these used 56 vCPU-minutes."]}}